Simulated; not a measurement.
{"solid": "NbH2", "about": "A crystal that was tested as a rival to conductors in their atomic layer deposition. It may be unstable, or no solid at these temperatures. It was relaxed from a database's structure, with no shaking. No other forms were searched, so this needn't be the lowest or the usual one.", "method": "Plane-wave PAW DFT, with no Hubbard U or spin–orbit coupling. rev-vdW-DF2 made the structures, and the other functionals are single points on those. Each energy had a search for lower electronic states, and is extrapolated to no smearing. optB88-vdW is close kin to rev-vdW-DF2, so their agreement shows little, and RPBE has no dispersion, which leaves layered and molecular crystals strained or unbound. Every functional's thermal terms come from rev-vdW-DF2's harmonic phonons (by phonopy), at a fixed volume, with no electronic, magnetic or configurational entropy. Melting, sublimation and other changes of phase are ignored.", "lab_check": "This sort of solid hasn't been checked against measurements here.", "formation_in_eV_an_atom": {"from": "solid Nb and H₂ as an ideal gas at 1 bar", "static_energy": {"rev-vdW-DF2": -0.252, "r²SCAN+rVV10": -0.291, "optB88-vdW": -0.246, "RPBE": -0.154}, "agreement_on_that": "The methods agree on the sign, and range over 0.14 eV an atom, or 58% of their mean.", "enthalpy_at_298_K": {"rev-vdW-DF2": -0.216, "r²SCAN+rVV10": -0.255, "optB88-vdW": -0.211, "RPBE": -0.118}, "free_energy_at_200_°C": {"rev-vdW-DF2": 0.002, "r²SCAN+rVV10": -0.037, "optB88-vdW": 0.008, "RPBE": 0.1}, "free_energy_at_300_°C": {"rev-vdW-DF2": 0.051, "r²SCAN+rVV10": 0.012, "optB88-vdW": 0.057, "RPBE": 0.149}, "free_energy_at_400_°C": {"rev-vdW-DF2": 0.1, "r²SCAN+rVV10": 0.061, "optB88-vdW": 0.106, "RPBE": 0.199}}, "in_rev-vdW-DF2": {"space_group": "Fm-3m (225)", "volume_in_Å³_an_atom": 7.84, "shortest_distances_in_Å": {"H–H": 2.274, "H–Nb": 1.969, "Nb–Nb": 3.216}, "structure": {"cell": {"a_Å": 3.216, "b_Å": 3.216, "c_Å": 3.216, "alpha": 60.0, "beta": 60.0, "gamma": 60.0}, "fractional_positions": "Nb 0.0000 0.0000 0.0000; H 0.2500 0.2500 0.2500; H 0.7500 0.7500 0.7500"}, "phonons": {"atoms_in_the_supercell": 60, "highest_in_cm⁻¹_with_no_LO–TO_splitting": 1392, "zero_point_energy_in_eV_an_atom": 0.163, "entropy_at_298_K_in_J/K_a_mole_of_formula_units": 35.0}}, "run_times": ["rev-vdW-DF2 relaxation of a crystal (3 atoms): 7 s on 16 vCPUs (AMD EPYC).", "rev-vdW-DF2 single point, with a search for lower electronic states (3 atoms): 6 s on 16 vCPUs (AMD EPYC).", "r²SCAN+rVV10 single point, with a search for lower electronic states (3 atoms): 7 s on 16 vCPUs (AMD EPYC).", "optB88-vdW single point, with a search for lower electronic states (3 atoms): 6 s on 16 vCPUs (AMD EPYC).", "RPBE single point, with a search for lower electronic states (3 atoms): 5 s on 16 vCPUs (AMD EPYC).", "rev-vdW-DF2 forces for phonopy's finite displacements, in the DFT code (60 atoms): 28 s on 16 vCPUs (AMD EPYC)."]}